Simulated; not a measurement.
{"material": "amorphous Si₉₀Y₁₀ oxynitride with 8% N", "family": "silicate, aluminate and oxynitride glasses", "design": {"Al": 0, "Mg": 0, "Sr": 0, "La": 0, "Y": 10, "Sc": 0, "Ta": 0, "Ti": 0, "nitrogen": 8}, "nominal_atomic_percent": {"Si": 31.3, "Y": 3.48, "O": 60.0, "N": 5.22}, "method": "One small cell of this glass, which a learned potential quenched from the melt. r²SCAN in the DFT code relaxed the atoms without spin, in a cell whose volume the potential had set, and HSE06 was run on the result. A gap lies between a cell's highest filled and lowest empty levels at Γ, so tail and defect states count. The formation energy is from the elements' crystals and O₂ and N₂ molecules, with no correction. The quench is many orders of magnitude faster than any real melt's, and the glass has no hydrogen or pores, so a deposited film may be denser or lighter. This composition may crystallise, unmix or lose nitrogen when it is really melted.", "check_against_measurements": "None of these values has been checked against measurements.", "atoms_in_the_cell": {"N": 4, "O": 47, "Si": 25, "Y": 2}, "shows_crystalline_order": false, "formation_energy_ev_per_atom": -2.762, "r2scan_gap_ev": 4.468, "hse06_gap_ev": 5.418, "relaxation": {"converged": true, "steps": 7, "energy_change_ev": -0.116, "largest_force_left_ev_per_angstrom": 0.038}, "structure_from_the_learned_potential": {"cubic_cell_side_angstrom": 10.382, "positions_angstrom": {"N": [[4.011, 6.353, 7.121], [8.021, 8.024, 6.666], [2.515, 7.445, 9.246], [7.484, 7.763, 3.849]], "O": [[1.703, 10.055, 5.433], [1.791, 8.794, 1.061], [9.498, 5.017, 2.791], [4.958, 3.61, 7.05], [7.802, 0.041, 2.906], [3.994, 4.718, 9.271], [6.842, 8.534, 1.395], [4.576, 2.028, 9.068], [8.767, 1.087, 10.051], [6.371, 0.096, 10.151], [9.403, 3.362, 0.741], [2.975, 10.265, 9.501], [8.991, 4.787, 8.167], [5.088, 8.132, 5.265], [9.601, 6.403, 5.005], [6.539, 5.511, 6.99], [0.796, 3.975, 6.602], [8.334, 9.093, 9.143], [1.342, 5.014, 4.325], [9.775, 8.856, 4.62], [0.791, 1.405, 0.72], [3.38, 4.601, 5.436], [6.529, 4.041, 9.13], [7.249, 1.355, 5.124], [4.523, 8.487, 0.127], [2.075, 2.325, 5.071], [7.659, 0.745, 7.682], [2.901, 1.58, 2.374], [5.038, 9.896, 7.909], [0.074, 2.654, 8.783], [3.139, 1.092, 7.107], [9.454, 8.53, 1.908], [9.72, 0.727, 5.758], [4.772, 10.164, 1.981], [8.796, 2.867, 6.647], [0.534, 2.86, 2.824], [1.551, 5.379, 8.61], [0.322, 6.743, 0.393], [5.711, 1.842, 3.041], [3.964, 0.591, 4.516], [5.519, 5.69, 4.825], [4.63, 7.148, 3.019], [8.225, 2.664, 3.024], [0.603, 0.34, 3.233], [10.18, 7.426, 8.322], [7.567, 6.697, 8.956], [0.945, 7.041, 2.96]], "Si": [[4.315, 0.973, 2.97], [4.964, 5.102, 6.328], [0.93, 6.76, 9.258], [2.934, 8.785, 10.202], [3.147, 5.949, 8.531], [0.231, 10.21, 4.746], [9.981, 2.119, 10.238], [0.519, 7.859, 1.566], [5.002, 3.548, 8.679], [8.608, 7.798, 8.212], [5.642, 9.441, 0.82], [7.956, 8.824, 2.532], [9.47, 3.454, 2.355], [7.236, 1.458, 3.498], [9.922, 3.595, 7.559], [7.729, 0.189, 9.229], [5.838, 7.219, 4.105], [8.667, 7.761, 5.156], [2.768, 0.918, 5.566], [1.265, 1.501, 2.284], [3.99, 0.611, 8.41], [8.328, 1.369, 6.326], [7.412, 5.174, 8.322], [0.072, 5.866, 3.761], [1.905, 3.894, 5.428]], "Y": [[3.246, 6.737, 4.591], [5.729, 8.024, 7.289]]}}, "structure_relaxed_by_dft": {"cubic_cell_side_angstrom": 10.382, "positions_angstrom": {"N": [[4.017, 6.363, 7.101], [8.033, 8.035, 6.654], [2.525, 7.456, 9.249], [7.519, 7.74, 3.843]], "O": [[1.682, 10.079, 5.474], [1.783, 8.789, 1.053], [9.459, 4.992, 2.815], [4.979, 3.612, 7.053], [7.771, 0.02, 2.933], [4.002, 4.74, 9.251], [6.827, 8.52, 1.413], [4.586, 2.047, 9.082], [8.787, 1.069, 10.078], [6.389, 0.094, 10.172], [9.399, 3.355, 0.744], [2.952, 10.299, 9.51], [8.998, 4.795, 8.144], [5.145, 8.158, 5.225], [9.616, 6.394, 5.014], [6.529, 5.548, 7.005], [0.767, 3.939, 6.584], [8.351, 9.075, 9.149], [1.34, 4.999, 4.306], [9.822, 8.835, 4.609], [0.799, 1.408, 0.731], [3.361, 4.568, 5.467], [6.548, 4.044, 9.126], [7.215, 1.334, 5.145], [4.519, 8.513, 0.142], [2.056, 2.318, 5.052], [7.671, 0.734, 7.708], [2.906, 1.587, 2.383], [5.006, 9.919, 7.915], [0.06, 2.653, 8.784], [3.127, 1.141, 7.115], [9.449, 8.56, 1.871], [9.681, 0.713, 5.743], [4.777, 10.173, 2.007], [8.759, 2.853, 6.661], [0.528, 2.874, 2.814], [1.561, 5.398, 8.586], [0.303, 6.754, 0.351], [5.701, 1.856, 3.076], [3.95, 0.575, 4.528], [5.46, 5.687, 4.831], [4.688, 7.12, 2.998], [8.237, 2.62, 3.035], [0.606, 0.366, 3.249], [10.21, 7.441, 8.273], [7.599, 6.694, 8.948], [0.905, 7.016, 2.919]], "Si": [[4.315, 0.981, 2.992], [4.989, 5.1, 6.346], [0.941, 6.77, 9.23], [2.939, 8.804, 10.193], [3.154, 5.964, 8.51], [0.226, 10.222, 4.754], [9.988, 2.117, 10.245], [0.503, 7.856, 1.534], [5.013, 3.565, 8.682], [8.626, 7.792, 8.203], [5.643, 9.45, 0.838], [7.956, 8.812, 2.53], [9.454, 3.44, 2.356], [7.223, 1.446, 3.523], [9.9, 3.576, 7.553], [7.746, 0.176, 9.248], [5.869, 7.216, 4.097], [8.694, 7.76, 5.159], [2.759, 0.933, 5.576], [1.273, 1.52, 2.294], [3.976, 0.644, 8.421], [8.305, 1.347, 6.338], [7.418, 5.182, 8.315], [0.063, 5.847, 3.754], [1.891, 3.886, 5.423]], "Y": [[3.298, 6.662, 4.559], [5.712, 8.047, 7.265]]}}, "run_times": ["a learned potential's quench at 7 K/ps in LAMMPS, 4 melts to a run, 4 runs (400 to 402 atoms): 3,418 to 4,530 s each on 4 vCPUs (AMD EPYC).", "a learned potential's quench of 6 small cells in LAMMPS (78 atoms): 182 s on 4 vCPUs (AMD EPYC).", "r²SCAN relaxation, 6 runs (78 to 83 atoms): 40 to 63 s each on 16 vCPUs (Intel Xeon).", "r²SCAN single point, 6 runs (78 to 83 atoms): 9 to 16 s each on 16 vCPUs (Intel Xeon).", "HSE06 single point, 6 runs (78 to 83 atoms): 21 to 36 s each on 16 vCPUs (Intel Xeon)."]}